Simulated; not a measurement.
{"formula": "AgCr4SnSe8", "space_group": "F-43m", "property": "Bader charges", "method": {"name": "r²SCAN, with Bader's analysis of the density", "program": "our DFT code", "known_error": "In our tests on over 100 crystals, our DFT code's and VASP's mean charges of an element differed by 0.01 e in the median, and by about 0.3 e at most, in perchlorates, where our DFT code's match a calculation with all the electrons."}, "notes": ["A Bader charge is not an oxidation state: in a salt it's usually smaller, and in an alloy it also counts how the atoms share the space.", "Our own script averages the atoms' charges, and gives any maximum of the density on a bond between two like atoms of a non-metal or metalloid to those atoms.", "Electrons between the atoms, as in an electride, count as an atom's unless the density has a maximum there.", "The values leave out spin–orbit coupling.", "The remaining notes are on the crystal's structure and ground state.", "Without a U, r²SCAN can turn an insulating sulfide or selenide with moments into a metal, as r²SCAN did GaV₄S₈ in our tests, though most such metals had no gap in HSE06 either.", "r²SCAN can give a metal moments that are too large, or that the real one lacks, and can choose the wrong order."], "structure": {"cell": {"a": 10.845}, "sites": [["Ag", "4a", 0, 0, 0], ["Cr", "16e", 0.6296, 0.6296, 0.6296], ["Sn", "4c", 0.25, 0.25, 0.25], ["Se", "16e", 0.3917, 0.3917, 0.3917], ["Se", "16e", 0.8612, 0.8612, 0.8612]], "relaxed_in": "r²SCAN", "starting_structure": "a guess, made by putting other elements into another crystal's structure, and relaxing or resizing it with learned potentials"}, "values": {"mean_charges_e": {"Ag": 0.35, "Cr": 1.26, "Sn": 1.09, "Se": -0.81}, "mean_basin_volumes_Å3": {"Ag": 23.5, "Cr": 11.1, "Sn": 24.9, "Se": 28.3}}, "ground_state": {"method": "r²SCAN", "program": "our DFT code", "energy_above_hull_meV_per_atom": 5, "magnetic_order": "ferromagnetic"}, "run_times": {"this_property": ["Our DFT code, r²SCAN single point with Bader charges (14 atoms, 8×8×8 k-mesh, spin-polarised): 53 s on 16 vCPUs (AMD EPYC)."]}}